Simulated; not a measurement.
{"series": "Paramagnetic pairs with Al on a site of Ga in wurtzite GaN, at the charge +1", "what_changes": "its partner (a small v is a vacancy)", "about": "These values are gathered from the members' own records, and the series may have further members that aren't given here. A pair of members is compared in the methods that have both. The methods disagree on it if two put it in opposite orders, each by more than any stated margin, and it's otherwise too close to tell if one is within that margin. Signs are counted likewise. A percentage is null where the mean size is within the margin. Agreement between methods doesn't show that they're right.", "quantities": [{"quantity": "the principal hyperfine coupling of ⁶⁹Ga, for the shell and along the axis where it's largest in HSE06, in MHz", "methods_and_checks": ["These are calculated by DFT in VASP, in HSE06, a dielectric-dependent PBE0, r²SCAN and PBEsol, all at HSE06's static structure, with no spin–orbit coupling. Even in the hybrids, a small isotropic part can be off by tens of per cent or more for that reason, as each record's tests on radicals show. Each cell has one k-point. For the same spin density a coupling goes as 1/S. Against measured couplings, HSE06's median error in size was 7% for nuclei other than transition-metal guests' own, which passed our check, and 39% for those, which missed it: d³ and d⁵ ions were too small, and the d⁷ and d⁸ ions of Co, Ni and Cu too large."], "members": [{"member": "B_Ga, S = 1/2", "HSE06": -98.5, "DD-PBE0": -95.2, "r²SCAN": -101.0, "PBEsol": -80.4}, {"member": "Ca_Ga, S = 1", "HSE06": -52.3, "DD-PBE0": -50.0, "r²SCAN": -47.9, "PBEsol": -30.5}, {"member": "F_N, S = 1/2", "note": "never the lowest charge", "HSE06": 1658.0, "DD-PBE0": 1609.0, "r²SCAN": 1741.0, "PBEsol": 1419.0}, {"member": "Mn_Ga, S = 3/2", "HSE06": 31.0, "DD-PBE0": 31.4, "r²SCAN": 35.6, "PBEsol": 37.0}, {"member": "N_i, S = 1", "HSE06": 66.2, "DD-PBE0": 69.7, "r²SCAN": 77.0, "PBEsol": 86.8}], "agreement": {"margin": 1.0, "all methods": {"on_each_member's_sign": {"agree": 5, "disagree": 0}, "on_each_pair's_order": {"agree": 10, "disagree": 0}}, "DD-PBE0 against HSE06": {"on_each_member's_sign": {"agree": 5, "disagree": 0}, "on_each_pair's_order": {"agree": 10, "disagree": 0}, "mean_difference": -7.9, "mean_absolute_difference_as_percent_of_the_mean_size": 3.1, "mean_absolute_difference_in_changes_between_members_as_percent_of_their_mean_size": 3.0}, "r²SCAN against HSE06": {"on_each_member's_sign": {"agree": 5, "disagree": 0}, "on_each_pair's_order": {"agree": 10, "disagree": 0}, "mean_difference": 20.1, "mean_absolute_difference_as_percent_of_the_mean_size": 5.5, "mean_absolute_difference_in_changes_between_members_as_percent_of_their_mean_size": 4.9}, "PBEsol against HSE06": {"on_each_member's_sign": {"agree": 5, "disagree": 0}, "on_each_pair's_order": {"agree": 10, "disagree": 0}, "mean_difference": -34.5, "mean_absolute_difference_as_percent_of_the_mean_size": 16.0, "mean_absolute_difference_in_changes_between_members_as_percent_of_their_mean_size": 14.8}}}, {"quantity": "the principal hyperfine coupling of ¹⁴N, for the shell and along the axis where it's largest in HSE06, in MHz", "methods_and_checks": ["These are calculated by DFT in VASP, in HSE06, a dielectric-dependent PBE0, r²SCAN and PBEsol, all at HSE06's static structure, with no spin–orbit coupling. Even in the hybrids, a small isotropic part can be off by tens of per cent or more for that reason, as each record's tests on radicals show. Each cell has one k-point. For the same spin density a coupling goes as 1/S. Against measured couplings, HSE06's median error in size was 7% for nuclei other than transition-metal guests' own, which passed our check, and 39% for those, which missed it: d³ and d⁵ ions were too small, and the d⁷ and d⁸ ions of Co, Ni and Cu too large."], "members": [{"member": "B_Ga, S = 1/2", "HSE06": 103.0, "DD-PBE0": 98.9, "r²SCAN": 123.0, "PBEsol": 72.0}, {"member": "Ca_Ga, S = 1", "HSE06": 48.8, "DD-PBE0": 44.9, "r²SCAN": 47.2, "PBEsol": 23.4}, {"member": "F_N, S = 1/2", "note": "never the lowest charge", "HSE06": 39.1, "DD-PBE0": 38.2, "r²SCAN": 41.8, "PBEsol": 34.2}, {"member": "Mn_Ga, S = 3/2", "HSE06": -8.98, "DD-PBE0": -7.48, "r²SCAN": -5.66, "PBEsol": -4.71}, {"member": "N_i, S = 1", "HSE06": 39.0, "DD-PBE0": 36.5, "PBEsol": 29.8}]}]}